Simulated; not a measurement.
{"formula": "SbP3O9", "space_group": "C222_1", "property": "phonon spectrum", "method": {"name": "harmonic phonons by finite displacements in r²SCAN", "program": "Our DFT code for the forces and phonopy 4.13 for the dynamical matrices, with our own scripts for the force constants, their interpolation and the sums", "known_error": "In our tests of r²SCAN, 11 of 136 crystals with a measured structure had an imaginary mode, and in 7 crystals whose lowest mode was at 20i to 73i cm⁻¹, VASP's lay within 9 cm⁻¹ of it. Those tests had phonopy's usual interpolation, and not this one, which hasn't been tested against measurement. It's least sure for the softest sound waves, which it can make too stiff or too soft, above all in layers, chains or molecules."}, "notes": ["The force constants are from frozen waves at 6 distinct wavevectors, on a superlattice that is at least 14 Å across.", "The LO–TO splitting is from Born charges and ε∞ found by perturbation theory in our DFT code with r²SCAN.", "The optical frequencies at Γ are without the shift of the longitudinal modes.", "The zone's boundary is listed only where a wave doubles the cell.", "A negative frequency is an imaginary one.", "Wavevectors q are in the reciprocal axes of the conventional cell. After ≡ comes the shortest equivalent one.", "The values leave out spin–orbit coupling.", "The remaining notes are on the crystal's structure and ground state.", "The gap in r²SCAN is typically 20 to 30% too narrow, by our tests.", "With spin–orbit coupling a gap in r²SCAN is usually too narrow, so it needn't be nearer the real one than the gap without."], "caution": "Some of these results are doubtful; see the notes after them.", "values": {"has_imaginary_modes": true, "most_imaginary_frequency_cm-1": -31, "most_imaginary_at": "q = (1, 0, 0) ≡ (0, 1, 0)", "highest_frequency_cm-1": 1364, "optical_frequencies_at_gamma_cm-1": [21, 33, 44, 54, 79, 84, 96, 97, 111, 130, 133, 141, 145, 151, 160, 162, 175, 177, 182, 207, 224, 231, 258, 259, 263, 282, 286, 318, 323, 340, 340, 347, 355, 361, 382, 396, 422, 441, 456, 458, 463, 478, 480, 484, 508, 526, 527, 554, 559, 560, 583, 676, 677, 702, 762, 762, 825, 935, 967, 982, 1004, 1022, 1064, 1064, 1084, 1089, 1090, 1108, 1128, 1163, 1166, 1257, 1260, 1275, 1285], "highest_longitudinal_frequency_at_gamma_cm-1": 1362, "frequencies_at_zone_boundary_cm-1": {"q = (1, 0, 0) ≡ (0, 1, 0)": [-31, 24, 36, 65, 72, 80, 83, 87, 91, 97, 109, 116, 134, 136, 140, 147, 155, 166, 167, 175, 206, 224, 227, 229, 232, 250, 258, 264, 298, 304, 316, 331, 339, 340, 341, 348, 355, 383, 400, 421, 447, 458, 460, 477, 494, 496, 502, 519, 525, 540, 556, 564, 566, 573, 677, 684, 689, 752, 764, 826, 935, 973, 982, 1011, 1013, 1053, 1070, 1084, 1090, 1101, 1110, 1154, 1164, 1166, 1257, 1272, 1297, 1364], "q = (0, 0, 1/2)": [14, 14, 39, 39, 63, 63, 96, 96, 116, 116, 122, 122, 131, 131, 146, 146, 166, 166, 177, 177, 209, 209, 216, 216, 238, 238, 261, 261, 295, 295, 324, 324, 341, 341, 356, 356, 377, 377, 405, 405, 455, 455, 463, 463, 480, 480, 500, 500, 527, 527, 557, 557, 586, 586, 676, 676, 724, 724, 800, 800, 953, 953, 991, 991, 1039, 1039, 1065, 1065, 1092, 1092, 1120, 1120, 1241, 1241, 1264, 1264, 1276, 1276], "q = (1/2, 1/2, 0)": [14, 24, 51, 58, 62, 66, 73, 79, 90, 91, 98, 121, 132, 139, 143, 145, 153, 155, 170, 185, 195, 201, 216, 230, 242, 255, 259, 264, 294, 294, 317, 320, 340, 341, 342, 356, 359, 382, 398, 421, 445, 459, 460, 477, 483, 484, 493, 518, 525, 536, 554, 562, 563, 582, 679, 680, 697, 761, 763, 825, 935, 968, 985, 1006, 1018, 1066, 1067, 1082, 1087, 1107, 1135, 1140, 1165, 1165, 1263, 1268, 1302, 1328], "q = (1/2, 1/2, 1/2)": [44, 44, 63, 63, 70, 70, 90, 90, 114, 114, 133, 133, 136, 136, 144, 144, 157, 157, 190, 190, 211, 211, 231, 231, 240, 240, 265, 265, 295, 295, 321, 321, 336, 336, 357, 357, 375, 375, 406, 406, 457, 457, 470, 470, 480, 480, 508, 508, 528, 528, 559, 559, 581, 581, 679, 679, 722, 722, 796, 796, 950, 950, 995, 995, 1029, 1029, 1067, 1067, 1098, 1098, 1123, 1123, 1213, 1213, 1270, 1270, 1307, 1307], "q = (1, 0, 1/2)": [61, 61, 68, 68, 78, 78, 97, 97, 118, 118, 121, 121, 130, 130, 150, 150, 161, 161, 198, 198, 214, 214, 231, 231, 241, 241, 271, 271, 306, 306, 322, 322, 330, 330, 352, 352, 373, 373, 408, 408, 459, 459, 472, 472, 488, 488, 514, 514, 533, 533, 558, 558, 578, 578, 677, 677, 719, 719, 793, 793, 950, 950, 993, 993, 1018, 1018, 1071, 1071, 1103, 1103, 1123, 1123, 1205, 1205, 1264, 1264, 1330, 1330]}, "dispersion_cm-1": {"(ζ, 0, 0)": {"ζ = 0": [0, 0, 0, 21, 33, 44, 54, 79, 84, 96, 97, 111, 130, 133, 141, 151, 154, 160, 162, 177, 180, 182, 207, 231, 253, 259, 263, 267, 286, 295, 320, 323, 340, 340, 349, 355, 361, 382, 396, 422, 441, 456, 463, 478, 480, 480, 484, 508, 526, 543, 554, 559, 560, 583, 676, 677, 702, 762, 762, 825, 935, 967, 988, 1004, 1022, 1064, 1067, 1084, 1089, 1108, 1128, 1163, 1166, 1193, 1257, 1275, 1285, 1288], "ζ = 1/2*": [-39, 21, 38, 49, 58, 63, 77, 83, 92, 95, 112, 114, 135, 138, 141, 147, 147, 158, 172, 180, 203, 208, 208, 229, 244, 256, 260, 263, 290, 302, 313, 320, 340, 340, 345, 353, 360, 382, 398, 421, 445, 457, 469, 475, 480, 486, 491, 517, 526, 538, 552, 559, 565, 582, 679, 681, 696, 757, 763, 825, 935, 970, 985, 1006, 1019, 1064, 1069, 1088, 1095, 1103, 1113, 1164, 1165, 1172, 1258, 1272, 1286, 1328], "ζ = 1": [-31, 24, 36, 65, 72, 80, 83, 87, 91, 97, 109, 116, 134, 136, 140, 147, 155, 166, 167, 175, 206, 224, 227, 229, 232, 250, 258, 264, 298, 304, 316, 331, 339, 340, 341, 348, 355, 383, 400, 421, 447, 458, 460, 477, 494, 496, 502, 519, 525, 540, 556, 564, 566, 573, 677, 684, 689, 752, 764, 826, 935, 973, 982, 1011, 1013, 1053, 1070, 1084, 1090, 1101, 1110, 1154, 1164, 1166, 1257, 1272, 1297, 1364]}, "(0, ζ, 0)": {"ζ = 0": [0, 0, 0, 21, 33, 44, 54, 80, 84, 96, 97, 112, 130, 138, 141, 145, 151, 162, 172, 175, 182, 207, 214, 224, 231, 258, 262, 263, 282, 286, 318, 323, 340, 341, 347, 355, 361, 382, 396, 422, 441, 456, 458, 478, 480, 484, 501, 508, 527, 528, 558, 559, 560, 583, 676, 677, 702, 762, 762, 830, 935, 980, 982, 1004, 1022, 1064, 1064, 1084, 1090, 1108, 1111, 1128, 1163, 1167, 1257, 1260, 1285, 1362], "ζ = 1/2*": [-14, 26, 34, 48, 63, 70, 78, 81, 86, 94, 107, 110, 125, 139, 147, 150, 152, 162, 169, 174, 198, 208, 222, 228, 231, 257, 258, 263, 290, 301, 312, 323, 337, 342, 345, 353, 356, 383, 398, 422, 444, 455, 460, 478, 487, 491, 502, 513, 526, 535, 557, 559, 563, 579, 676, 680, 697, 757, 763, 828, 935, 976, 981, 1008, 1017, 1060, 1067, 1084, 1090, 1106, 1109, 1141, 1163, 1166, 1259, 1278, 1279, 1363], "ζ = 1": [-31, 24, 36, 65, 72, 80, 83, 87, 91, 97, 109, 116, 134, 136, 140, 147, 155, 166, 167, 175, 206, 224, 227, 229, 232, 250, 258, 264, 298, 304, 316, 331, 339, 340, 341, 348, 355, 383, 400, 421, 447, 458, 460, 477, 494, 496, 502, 519, 525, 540, 556, 564, 566, 573, 677, 684, 689, 752, 764, 826, 935, 973, 982, 1011, 1013, 1053, 1070, 1084, 1090, 1101, 1110, 1154, 1164, 1166, 1257, 1272, 1297, 1364]}, "(0, 0, ζ)": {"ζ = 0": [0, 0, 0, 21, 33, 53, 79, 81, 96, 97, 111, 130, 133, 139, 145, 148, 151, 160, 175, 177, 182, 202, 207, 224, 231, 258, 259, 263, 282, 286, 318, 336, 340, 340, 347, 355, 361, 382, 396, 422, 448, 456, 458, 463, 478, 484, 501, 508, 526, 527, 554, 559, 560, 591, 676, 677, 702, 762, 774, 825, 952, 967, 982, 1004, 1037, 1064, 1064, 1086, 1089, 1090, 1108, 1128, 1166, 1251, 1260, 1267, 1275, 1285], "ζ = 1/4*": [-15, 20, 30, 43, 49, 67, 79, 90, 104, 108, 120, 126, 133, 135, 145, 149, 164, 165, 178, 178, 185, 206, 212, 221, 232, 249, 260, 262, 289, 290, 318, 332, 339, 342, 353, 355, 366, 382, 398, 416, 451, 457, 460, 463, 479, 484, 494, 514, 518, 532, 552, 559, 572, 591, 676, 676, 707, 747, 784, 817, 952, 959, 988, 998, 1037, 1053, 1063, 1074, 1089, 1092, 1110, 1127, 1201, 1252, 1262, 1267, 1274, 1282], "ζ = 1/2": [14, 14, 39, 39, 63, 63, 96, 96, 116, 116, 122, 122, 131, 131, 146, 146, 166, 166, 177, 177, 209, 209, 216, 216, 238, 238, 261, 261, 295, 295, 324, 324, 341, 341, 356, 356, 377, 377, 405, 405, 455, 455, 463, 463, 480, 480, 500, 500, 527, 527, 557, 557, 586, 586, 676, 676, 724, 724, 800, 800, 953, 953, 991, 991, 1039, 1039, 1065, 1065, 1092, 1092, 1120, 1120, 1241, 1241, 1264, 1264, 1276, 1276]}}, "density_of_states": {"bin_width_cm-1": 100, "percent_of_modes": [11, 15, 12, 12, 10, 10, 3, 4, 1, 5, 7, 5, 5, 2], "percent_imaginary": 0.3}, "mean_frequency_cm-1": null, "zero_point_energy_meV_per_atom": null, "vibrational_entropy_J_per_K_mol_atoms": null, "isochoric_heat_capacity_J_per_K_mol_atoms": null}, "structure": {"cell": {"a": 8.684, "b": 11.261, "c": 7.062}, "sites": [["Sb", "4a", 0.1589, 0, 0], ["P", "4a", 0.7316, 0, 0], ["P", "8c", 0.0174, 0.325, 0.4577], ["O", "4b", 0, 0.3778, 0.25], ["O", "8c", 0.0056, 0.1964, 0.0303], ["O", "8c", 0.119, 0.3942, 0.94], ["O", "8c", 0.1674, 0.3747, 0.5334], ["O", "8c", 0.1819, 0.0279, 0.6777]], "relaxed_in": "r²SCAN", "starting_structure": "a guess, made by putting other elements into another crystal's structure, and relaxing or resizing it with learned potentials"}, "ground_state": {"method": "r²SCAN", "program": "our DFT code", "energy_above_hull_meV_per_atom": 9, "magnetic_order": "none"}, "notes_on_the_results": {"notes": ["For the interpolation, each force constant, apart from the dipoles' part, which is summed by Ewald's method, is shared among its pair's periodic images, with weights that fall as the seventh power of their distance, and the shares are then adjusted to meet Born and Huang's conditions of rotational invariance and zero stress. That leaves the modes at the superlattice's own wavevectors as they were calculated.", "There are imaginary modes at 1 of the 6 wavevectors that were calculated. The lowest calculated mode is 31i cm⁻¹ at the zone-boundary point q = (1, 0, 0) ≡ (0, 1, 0). It has 61% of its kinetic energy on O, 26% on P and 13% on Sb. O moves furthest. So the crystal would distort at 0 K, unless zero-point motion prevents it. Heat can make such a structure stable, which harmonic phonons can't show.", "The sums over the modes don't count as values, since they need every mode to be real. With every imaginary mode, which is 0.3% of all, taken as a real one of the same size, the sums over the zone give a mean frequency of 511 cm⁻¹, a zero-point energy of 95.1 meV per atom, and at 298 K an entropy of 18.0 and a heat capacity of 15.9 J/(K·mol of atoms). The lowest gap in the spectrum runs from 271 to 282 cm⁻¹.", "The dispersion's lines are in the reciprocal axes of the conventional cell, and run from Γ up to the wave that doubles the primitive cell. A point with * is interpolated, which is least sure for the lowest branches, and can make a real mode imaginary, or an imaginary one real. At ζ = 0 the longitudinal modes have their shift for that direction. A mode with * that lies below the lowest calculated one may be the interpolation's own error.", "The remaining notes are on the crystal's structure and ground state.", "An estimate puts this formula's other structure higher. It rests on a stored DFT result in our DFT code's r²SCAN+rVV10, shifted by a fit to the scale of our DFT code's r²SCAN. Only the shift depends on a structure that a learned potential relaxed."]}, "run_times": {"this_property": ["Our DFT code, r²SCAN single point, 43 runs (26 atoms, 32 k-points): 19 to 49 s each on 4 vCPUs (Intel Xeon), summing to 22 min.", "Our DFT code, r²SCAN single point, 139 runs (52 atoms, 16 k-points): 9 to 64 s each on 16 vCPUs, summing to 37 min.", "Our DFT code, r²SCAN DFPT permittivity and Born charges with their ground state (26 atoms, 32 k-points, further k-points of its own for the field's response): 28 s on 16 vCPUs (Intel Xeon).", "phonopy, phonon spectrum and thermal properties from given force constants (26 atoms): 4 s on 4 vCPUs (AMD EPYC).", "phonopy, phonon spectrum and thermal properties from given force constants (26 atoms): 56 s on 1 vCPU (Intel Xeon).", "phonopy, phonon density of states from given force constants (26 atoms): 11 s on 1 vCPU (Intel Xeon).", "phonopy, phonon dispersion from given force constants (26 atoms): 1 s on 1 vCPU (Intel Xeon).", "Together these used 11 vCPU-hours."]}}